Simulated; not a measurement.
{"formula": "FrPu2F8", "space_group": "C2/m", "property": "band gap", "method": {"name": "HSE06, without phonons or spin–orbit coupling", "program": "dft"}, "notes": ["HSE06 exaggerates a metal's splitting of the spins, and can make a half-metal of one that really has no such gap, or no moments.", "The calculation keeps the crystal's symmetry, so it could miss a gap that needs orbitals or charges to order, or atoms to pair.", "The remaining notes are on the crystal's structure and ground state.", "Nearly all the compounds of Fr from which the hull is built are copies of like elements' compounds, so a missing competing phase is likelier than usual.", "A partly filled 5f shell has several states in r²SCAN, and a calculation can end in one that is up to 0.1 eV per atom above the lowest, with another gap and another ranking of the magnetic orders.", "r²SCAN can give a metal moments that are too large, or that the real one lacks, and can choose the wrong order."], "caution": "Some of these results are doubtful; see the notes after them.", "structure": {"cell": {"a": 7.177, "b": 11.389, "c": 4.53, "beta": 96.45}, "sites": [["Fr", "2a", 0, 0, 0], ["Pu", "4h", 0, 0.3269, 0.5], ["F", "4g", 0, 0.2836, 0], ["F", "4i", 0.4101, 0, 0.2521], ["F", "8j", 0.1889, 0.153, 0.5593]], "relaxed_in": "r²SCAN", "starting_structure": "a guess, made by putting other elements into another crystal's structure, with its cell estimated from like compounds, by learned potentials and a fit to DFT's volumes"}, "values": {"band_gap_eV": 0.0, "gap_of_one_spin_eV": 7.86}, "ground_state": {"method": "r²SCAN", "program": "dft", "energy_above_hull_meV_per_atom": 0, "band_gap_eV": 0.0, "band_gap_with_spin_orbit_eV": 0.0, "magnetic_order": "ferromagnetic", "kind_of_order_is_decided_in_this_method": false}, "notes_on_the_results": {"notes": ["The bands touch, cross or nearly do, so any gap is under 0.05 eV.", "The band edges aren't followed once the gap has closed, so how far the bands overlap or have crossed is unknown.", "It is a half-metal in HSE06: the minority spin has a gap of 7.86 eV, with the Fermi level about 4.3 eV above the gap's lower edge.", "In r²SCAN it is a half-metal too.", "The remaining notes are on the crystal's structure and ground state.", "The ground state's moments on plutonium are the spins alone, without the orbital moments that spin–orbit coupling brings. The real moments on plutonium, and their order, may be quite different, or they may vanish.", "The magnetic order is undecided, since the lowest states are too close to rank with confidence.", "A distortion to a lower symmetry strains the crystal by up to 0.6% and shifts atoms by up to 0.05 Å, which is averaged out in the structure that is given.", "The ground state's Fermi level lies about 0.1 eV above a gap of about 1.1 eV, with 1 electron between them for every 11 atoms. r²SCAN puts the filled 5f levels of plutonium too high and the empty ones too low, which can close a gap, and then makes its magnetic order unreliable. Such salts are usually insulators, so the real crystal may well have a gap."], "on_the_method": {"known_error": "In our tests HSE06 and r²SCAN disagreed on which magnets are half-metals, as on Co₂MnSi and Co₂FeSi, and we have no test of one spin's gap against measurement."}}, "run_times": {"this_property": ["HSE06 single point with band energies, 2 runs (11 atoms, 96 k-points, bands at 6 k-points, spin-polarised): 7.6 to 15 min each on 32 vCPUs (Intel Xeon).", "PBEsol+U single point, 3 runs (11 atoms, 18 k-points, spin-polarised): 18 to 47 s each on 4 vCPUs (Intel Xeon), summing to 89 s.", "PBEsol+U search for the lowest filling of the orbitals (11 atoms, 18 k-points, spin-polarised, light settings): 53 s on 4 vCPUs (Intel Xeon).", "Together these used 12 vCPU-hours."]}}